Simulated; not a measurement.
{"formula": "Th8HfS17", "space_group": "C2/m", "property": "orbital make-up of the electronic states", "method": {"name": "r²SCAN, with Löwdin's projections of the states", "program": "our DFT code", "known_error": "In our tests on 61 crystals, our DFT code and VASP agreed within 0.05 eV on a centre and 1 point on a share nine times in ten, but another choice of orbitals often changes a share by 10 to 60% of itself, and typically moves a centre by 0.1 eV, or by 0.3 for an early metal's d and 0.7 for a metal's p."}, "notes": ["Our DFT code projects the states on free atoms' orbitals, made orthogonal by Löwdin's method, and our own script averages over energy, so counts and shares are approximate.", "A shell's centre is the mean energy of the middle 80% of its filled states, over all its element's atoms, and its marks are the means around their 10% and 90% points. Its count includes its share of the bonds, so a formally empty shell has one too.", "Energies are from the Fermi level, and states are counted down to −12 eV, or −17 for Th 6d, Hf 5d and S 3p. A shell may have gaps between its marks, so its centre is a mean and needn't be a level. Weight in a distant band can pull a mark far out, and the centre too.", "Densities of states are of both spins, and are converged to about 5%, except beside narrow peaks and in dips. Those at the Fermi level are averaged over about 0.1 eV, so beside a steep edge they take in its tail.", "The rest of the states lies in shells that aren't named, such as most elements' outer s, or in no orbital, as between the atoms. Most metals' empty p shells aren't projected on, so their neighbours' counts and shares take in part of that weight.", "The d shell of Th is wide enough to take in part of the neighbours' states, so its weight in the filled states and at the Fermi level can be too high.", "The f shell of Th is empty in the free atom, so its count is mixed in from other states, and its weight in the filled states and at the Fermi level depends much on the projection.", "These states are calculated without spin–orbit coupling, which would split Hf 5d, Th 5f and Th 6d.", "The remaining notes are on the crystal's structure and ground state.", "r²SCAN can give a metal moments that are too large, or that the real one lacks, and can choose the wrong order."], "caution": "The crystal's structure or ground state is in some doubt; see the notes after the results.", "structure": {"cell": {"a": 13.616, "b": 8.772, "c": 10.77, "beta": 101.03}, "sites": [["Th", "4i", 0.2064, 0, 0.4578], ["Th", "4i", 0.3176, 0, 0.9806], ["Th", "8j", 0.0565, 0.2447, 0.7055], ["Hf", "2a", 0, 0, 0], ["S", "2c", 0, 0, 0.5], ["S", "4i", 0.0613, 0, 0.2317], ["S", "4i", 0.2062, 0, 0.7232], ["S", "4i", 0.306, 0, 0.2464], ["S", "4i", 0.4797, 0, 0.8348], ["S", "8j", 0.1267, 0.3024, 0.4703], ["S", "8j", 0.1337, 0.1924, 0.972]], "relaxed_in": "r²SCAN", "starting_structure": "a guess, made by putting other elements into another crystal's structure, and relaxing or resizing it with learned potentials"}, "values": {"filled_shells": {"Th 6d": {"electrons_per_atom": 2.2, "centre_eV": null, "lower_mark_eV": null, "upper_mark_eV": -3.1}, "Th 5f": {"electrons_per_atom": 0.6, "centre_eV": -3.7, "lower_mark_eV": -5.3, "upper_mark_eV": -1.2}, "Hf 5d": {"electrons_per_atom": 2.8, "centre_eV": null, "lower_mark_eV": null, "upper_mark_eV": -0.2}, "S 3p": {"electrons_per_atom": 4.5, "centre_eV": -4.47, "lower_mark_eV": -6.1, "upper_mark_eV": -3.0}}, "states_at_the_fermi_level_per_eV_per_atom": 0.26, "mean_states_per_eV_per_atom_in_ranges_from_the_fermi_level": {"−1.5 to 0 eV": 0.052, "−0.3 to 0 eV": 0.25, "0 to 0.3 eV": 0.43, "0 to 1.5 eV": 1.72}, "shares_at_the_fermi_level_percent": {"Th 6d": 40, "Th 5f": 29, "Hf 5d": 19, "S 3p": 5, "the rest": 7}, "states_at_the_fermi_level_per_eV_per_atom_of_its_element": {"Th 6d": 0.34, "Th 5f": 0.25, "Hf 5d": 1.25, "S 3p": 0.02}}, "ground_state": {"method": "r²SCAN", "program": "our DFT code", "energy_above_hull_meV_per_atom": 23, "magnetic_order": "ferromagnetic", "kind_of_order_is_decided_in_this_method": false}, "notes_on_the_results": {"notes": ["Part of Th 6d lies far down, among the s bands, which pull its lower mark down to −14.0 eV, and can pull its centre too, which comes out at −6.02 eV, so neither is given as a value.", "Part of Hf 5d lies far down, among the s bands, which pull its lower mark down to −12.2 eV, and can pull its centre too, which comes out at −5.06 eV, so neither is given as a value.", "Within 1.5 eV of the Fermi level the density of states, per eV and atom and averaged over about 0.1 eV, is highest (3.28) at the upper end of that range. Unaveraged, it is under 0.002, as in a gap or a very light band, from about −2.18 to −0.38 eV.", "The remaining notes are on the crystal's structure and ground state.", "The magnetic order is undecided, since the lowest states are too close to rank with confidence.", "The ground state's Fermi level lies about 0.3 eV above a gap of about 1.8 eV, with 2 electrons between them for every 26 atoms."]}, "run_times": {"this_property": ["Our DFT code, r²SCAN single point with density of states, 2 runs (26 atoms, 567-point k-mesh for the density of states, spin-polarised): 8.3 min (100 k-points) and 15 min (320 k-points) on 16 vCPUs (Intel Xeon)."]}}